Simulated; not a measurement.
{"formula": "CuCoHfS4", "space_group": "Imma", "property": "Bader charges", "method": {"name": "r²SCAN, with Bader's analysis of the density", "program": "our DFT code", "known_error": "In our tests on over 100 crystals, our DFT code's and VASP's mean charges of an element differed by 0.01 e in the median, and by about 0.3 e at most, in perchlorates, where our DFT code's match a calculation with all the electrons."}, "notes": ["Sites are numbered by element in the order of the structure's list, and are given only where an element's atoms differ by 0.05 e or more.", "A Bader charge is not an oxidation state: in a salt it's usually smaller, and in an alloy it also counts how the atoms share the space.", "Our own script averages the atoms' charges, and gives any maximum of the density on a bond between two like atoms of a non-metal or metalloid to those atoms.", "The values leave out spin–orbit coupling.", "The remaining notes are on the crystal's structure and ground state.", "r²SCAN puts Cu's and Ag's filled d levels too high, so such a compound's gap is typically 0.6 to 1.1 eV too narrow, and can close."], "structure": {"cell": {"a": 7.086, "b": 7.061, "c": 9.896}, "sites": [["Cu", "4e", 0, 0.25, 0.619], ["Co", "4a", 0, 0, 0], ["Hf", "4c", 0.25, 0.25, 0.25], ["S", "8h", 0, -0.0011, 0.2362], ["S", "8i", 0.2192, 0.25, 0.9957]], "relaxed_in": "r²SCAN", "starting_structure": "a guess, made by putting other elements into a known structure and scaling its cell"}, "values": {"mean_charges_e": {"Cu": 0.61, "Co": 0.85, "Hf": 2.23, "S": -0.92}, "charges_of_unlike_sites_e": {"S1": -1.0, "S2": -0.85}, "mean_basin_volumes_Å3": {"Cu": 13.8, "Co": 9.8, "Hf": 11.9, "S": 22.1}}, "ground_state": {"method": "r²SCAN", "program": "our DFT code", "energy_above_hull_meV_per_atom": 54, "magnetic_order": "none"}, "run_times": {"this_property": ["Our DFT code, r²SCAN single point with Bader charges (14 atoms, 180 k-points): 46 s on 4 vCPUs (AMD EPYC)."]}}